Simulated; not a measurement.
{"property": "energy of slip along a plane", "host": "BeSe", "host_structure": "zinc-blende", "slip": "slip by 1/2[1 1 0] on (0 0 1)", "series": ["The slip by 1/2[1 1 0] on (0 0 1) in zinc-blende crystals", "Slip in zinc-blende BeSe"], "definition": "It's the generalised stacking-fault energy: the excess over the perfect crystal, for each unit of area, as the crystal above a plane slips on that below. Its highest value is the unstable fault energy, and isn't a dislocation's Peierls barrier. On the straight path the atoms and the cell relax only along the normal. Its second half mirrors its first. On the free path they also relax sideways, at right angles to the vector. No atom relaxes along the vector, and the plane keeps its smallest cell, so a lower route may exist. Where the plane has unlike gaps between its layers of atoms, the curve is for one of them, which the structure shows.", "method": "r²SCAN, with plane waves and PAW, in a leaning periodic cell of 18 atoms with no vacuum, and one slip plane in its 23 Å. The learned potential PET-MAD mapped 143 shifts, up to 1.3 Å to either side of the straight path. Its lowest route gave the free path's starts. The plane waves faded out smoothly about a cutoff of 450 eV, with Gaussian smearing of 0.05 eV, and energies are taken to zero width. It was relaxed on 7×7×1 (generalised) k-points, and its energy is on 13×13×1 (generalised). The DFT code's search for lower electronic states ran on each final structure, and included magnetic ones. HSE06, PBEsol and LDA repeated the highest points as single points on r²SCAN's structures, at 300, 300 and 300 eV. The structures were scaled by 0.993 for PBEsol and 0.984 for LDA, which brings the pure host to that functional's own volume. HSE06 took the coarser mesh, and its energies add r²SCAN's change from that to the finer one. There is no spin–orbit coupling, and no vibration or temperature. Neighbours are listed out to 2.73 Å, or to 1.22 times the nearest one's distance if that is more.", "known_errors": "The energy of slip hasn't been checked against measurements. Cells half as long again moved six curves' tops by 0.3% on average. A search on a wider grid, with about four times the points, found no lower unbroken path for any of 20 curves drawn at random.", "geometry_r2SCAN": {"vector_in_the_printed_cells_ang": [0.0, 3.651, 0.0], "its_length_ang": 3.651, "gap_between_the_atomic_planes_ang": 1.291}, "straight_path": {"highest_energy_mJ_per_m2": {"r2SCAN": 2859, "HSE06": 2886, "PBEsol": 2623, "LDA": 2735}, "agreement": "The methods agree on the sign. They span 263, or 9% of their mean size.", "its_share_of_the_vector": 0.5, "steepest_slope_r2SCAN_GPa": 25.9, "curve_r2SCAN": {"share_of_the_vector": [0.071, 0.143, 0.214, 0.286, 0.357, 0.429, 0.5], "energy_mJ_per_m2": [93.5, 376, 843, 1460, 2125, 2655, 2859], "restoring_stress_GPa": [7.19, 14.44, 21.19, 25.53, 24.23, 15.09, 0.0], "expansion_along_the_normal_ang": [0.01, 0.02, 0.06, 0.13, 0.21, 0.29, 0.33], "gap_on_the_mesh_eV": [3.11, 3.02, 2.73, 2.33, 1.57, 0.81, 0.51], "shortest_distance_across_the_plane_ang": ["Se–Be 2.25", "Se–Be 2.28", "Se–Be 2.35", "Se–Be 2.45", "Se–Be 2.60", "Se–Be 2.78", "Se–Be 2.95"]}, "at_the_highest_point_r2SCAN": {"on_the_coarser_mesh_mJ_per_m2": 2860, "nearest_inequivalent_atoms": [{"element": "Se", "height_ang": -3.37, "neighbours_ang": "4 Be at 2.233", "bader_charge_e": -1.65}, {"element": "Be", "height_ang": -2.08, "neighbours_ang": "2 Se at 2.233, 2 Se at 2.282", "bader_charge_e": 1.64}, {"element": "Se", "height_ang": -0.71, "neighbours_ang": "2 Be at 2.282", "bader_charge_e": -1.49}, {"element": "Be", "height_ang": 0.71, "neighbours_ang": "2 Se at 2.299", "bader_charge_e": 1.59}, {"element": "Se", "height_ang": 2.11, "neighbours_ang": "2 Be at 2.250, 2 Be at 2.299", "bader_charge_e": -1.71}, {"element": "Be", "height_ang": 3.43, "neighbours_ang": "2 Se at 2.228, 2 Se at 2.250", "bader_charge_e": 1.63}], "cell_ang": [[3.651, 0.0, 0.0], [0.0, 3.651, 0.0], [-1.825, 0.0, 23.563]], "atoms_ang": ["Be 1.825 1.825 0.469", "Se 1.825 0.000 1.753", "Be 0.000 0.000 3.051", "Se 0.000 1.825 4.334", "Be 1.825 1.825 5.632", "Se 1.825 0.000 6.916", "Be 0.000 0.000 8.203", "Se 0.000 1.825 9.573", "Be 1.825 0.000 11.000", "Se 1.825 1.825 12.398", "Be 0.000 1.825 13.713", "Se 0.000 0.000 14.990", "Be 1.825 0.000 16.288", "Se 1.825 1.825 17.571", "Be 0.000 1.825 18.869", "Se 0.000 0.000 20.153", "Be 1.825 0.000 21.450", "Se 1.825 1.825 22.734"]}}, "free_path": {"highest_energy_mJ_per_m2": {"r2SCAN": 2700, "HSE06": 2760, "PBEsol": 2543, "LDA": 2660}, "agreement": "The methods agree on the sign. They span 217, or 8% of their mean size.", "its_share_of_the_vector": 0.5, "curve_r2SCAN": {"share_of_the_vector": [0.071, 0.143, 0.214, 0.286, 0.357, 0.429, 0.5, 0.571, 0.643, 0.714, 0.786, 0.857, 0.929], "energy_mJ_per_m2": [93.5, 376, 843, 1460, 2125, 2560, 2700, 2560, 2125, 1460, 843, 376, 93.5], "restoring_stress_GPa": [7.2, 14.45, 21.18, 25.52, 24.25, 10.56, 0.0, -10.56, -24.25, -25.52, -21.18, -14.45, -7.2], "expansion_along_the_normal_ang": [0.01, 0.03, 0.07, 0.13, 0.21, 0.37, 0.41, 0.37, 0.21, 0.13, 0.07, 0.03, 0.01], "move_to_the_side_ang": [0.0, 0.0, 0.0, 0.0, 0.0, 0.56, 0.63, 0.56, 0.0, 0.0, 0.0, 0.0, 0.0], "gap_on_the_mesh_eV": [3.13, 2.99, 2.71, 2.31, 1.57, 0.89, 0.77, 0.89, 1.57, 2.31, 2.71, 2.99, 3.13], "shortest_distance_across_the_plane_ang": ["Se–Be 2.25", "Se–Be 2.28", "Se–Be 2.35", "Se–Be 2.45", "Se–Be 2.60", "Se–Be 2.38", "Se–Be 2.53", "Se–Be 2.38", "Se–Be 2.60", "Se–Be 2.45", "Se–Be 2.35", "Se–Be 2.28", "Se–Be 2.25"]}, "at_the_highest_point_r2SCAN": {"on_the_coarser_mesh_mJ_per_m2": 2701, "nearest_inequivalent_atoms": [{"element": "Se", "height_ang": -3.39, "neighbours_ang": "1 Be at 2.220, 3 Be at 2.235", "bader_charge_e": -1.65}, {"element": "Be", "height_ang": -2.11, "neighbours_ang": "1 Se at 2.220, 1 Se at 2.237, 2 Se at 2.289", "bader_charge_e": 1.64}, {"element": "Se", "height_ang": -0.74, "neighbours_ang": "2 Be at 2.289, 2 Be at 2.529", "bader_charge_e": -1.59}, {"element": "Be", "height_ang": 0.74, "neighbours_ang": "2 Se at 2.348, 2 Se at 2.529", "bader_charge_e": 1.64}, {"element": "Se", "height_ang": 2.16, "neighbours_ang": "2 Be at 2.254, 2 Be at 2.348", "bader_charge_e": -1.67}, {"element": "Be", "height_ang": 3.48, "neighbours_ang": "2 Se at 2.229, 2 Se at 2.254", "bader_charge_e": 1.64}], "cell_ang": [[3.651, 0.0, 0.0], [0.0, 3.651, 0.0], [1.197, 0.0, 23.64]], "atoms_ang": ["Be 1.494 1.825 0.426", "Se 1.494 0.000 1.714", "Be 3.320 0.000 3.007", "Se 3.319 1.825 4.295", "Be 1.494 1.825 5.588", "Se 1.501 0.000 6.877", "Be 3.337 0.000 8.155", "Se 3.188 1.825 9.527", "Be 0.482 0.000 11.002", "Se 0.869 1.825 12.427", "Be 2.693 1.825 13.749", "Se 2.690 0.000 15.028", "Be 0.865 0.000 16.321", "Se 0.865 1.825 17.609", "Be 2.691 1.825 18.903", "Se 2.690 0.000 20.191", "Be 0.865 0.000 21.484", "Se 0.865 1.825 22.772"]}}, "perfect_crystal_r2SCAN": {"space_group": "F-43m (216)", "unstrained_cell_to_which_the_indices_refer": {"a_ang": 5.163, "b_ang": 5.163, "c_ang": 5.163, "alpha": 90.0, "beta": 90.0, "gamma": 90.0}, "bulk_modulus_at_fixed_shape_and_sites_GPa": 80, "unstrained_gap_eV": 3.13, "atoms": [{"element": "Be", "neighbours_ang": "4 Se at 2.236", "bader_charge_e": 1.64}, {"element": "Se", "neighbours_ang": "4 Be at 2.236", "bader_charge_e": -1.64}]}, "run_times": ["r²SCAN relaxation of the perfect crystal, in the DFT code (2 atoms): 7 s on 8 vCPUs (AMD EPYC).", "a search of paths of slip on the learned potential PET-MAD (10 atoms): 22 s on 16 vCPUs (AMD EPYC).", "r²SCAN single points of the perfect crystal, in the DFT code (18 atoms): 85 s on 8 vCPUs (Intel Xeon).", "r²SCAN relaxations and single points along a slip, in the DFT code, 3 runs (18 atoms): 140 to 2,500 s each on 16 vCPUs (AMD EPYC, Intel Xeon).", "HSE06 single points on r²SCAN's structures, in the DFT code (18 atoms): 247 s on 16 vCPUs (Intel Xeon Platinum 8488C).", "PBEsol search for the perfect crystal's volume, in the DFT code (2 atoms): 4 s on 8 vCPUs (AMD EPYC).", "PBEsol single points on r²SCAN's structures, in the DFT code (18 atoms): 74 s on 16 vCPUs (Intel Xeon 6975P-C).", "LDA search for the perfect crystal's volume, in the DFT code (2 atoms): 4 s on 8 vCPUs (AMD EPYC).", "LDA single points on r²SCAN's structures, in the DFT code (18 atoms): 63 s on 16 vCPUs (Intel Xeon 6975P-C)."]}